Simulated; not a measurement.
{"reaction": "MoO2Br2 + H2S → MoO(OH)(SH)Br2", "what": "Addition in the gas: the H–SH bond of H2S adds across Mo=O, with SH going to Mo.", "about": "One reaction of two uncharged molecules in the gas. The first is a precursor for atomic layer or chemical vapour deposition, a fragment of one or the product of its earlier exchanges, and the other a co-reactant, etchant, by-product or radical that it may meet. Such reactions run where doses overlap, and are only analogues of those on a surface. The reaction was listed by rule, so the same pair may react faster in another way, and its molecules may never have been made. Each is taken as a monomer, though some, such as BH3 and many of Al's, dimerise. Formulas show which atoms are joined, and no multiple bonds.", "method": {"program": "PySCF 2.15.1, in Gaussian basis sets with density fitting. Elements beyond Kr have scalar-relativistic core potentials, and lighter ones no relativity.", "search": "The learned potential OrbMol-v2 searched each molecule's shapes, conformers and spins. It sought the path from random guesses with the bonds half made, and by drawing the free molecules together, and followed each saddle down on both sides. Isomers of one complex are taken to interconvert freely.", "structures": "The lowest few forms of each molecule and the lowest path's saddles were relaxed in ωB97X-D3(BJ), in def2-TZVP with def2-SVP on C and H. So were that path's intermediates, and the reactants' complex and the deepest one where the potential binds them by over 34 kJ/mol, in one whole spin. That functional also gave the harmonic vibrations (by finite differences), the dipoles, the Mayer bond orders and the Hirshfeld charges, whose free atoms are spherical, spin-restricted Hartree–Fock ones.", "energies": "Single points on those structures in def2-TZVPD, with no counterpoise correction. ωB97M-V is the main method, and each molecule has the spin that is lowest in it. Open shells are unrestricted, and so is a singlet saddle, pair's complex or molecule with a partly filled d shell, where ωB97X-D3(BJ) finds that lower. Those states were tested for stability only in that functional, from which the others start. The d⁰ molecules of Cr, Ru and Os were tested too, unless a doubt says otherwise, but are taken as open shells only where all four functionals prefer that by 8 kJ/mol or more, since exact exchange favours it. Other singlet molecules are restricted and untested. r²SCAN has no exact exchange, and usually puts barriers too low. Spin–orbit coupling is left out, but for the levels of free O, OH and halogen atoms, which are from separate first-order PBE0 runs in our DFT code.", "CCSD(T)": "On restricted Hartree–Fock orbitals with a frozen core, in def2-TZVPP, plus MP2's change on going to def2-QZVPP. It isn't extrapolated to a complete basis. Transition metals' outer s and p shells, and the d shells of Ga to Br and In to I, are correlated in these valence bases with no counterpoise correction, which overbinds their saddles and complexes (by up to 26 kJ/mol, or 39%, in a few tests in MP2).", "thermal_terms": "Ideal gases at 1 bar, of rigid rotors with unscaled harmonic vibrations, each in one conformer. The entropy of modes under about 100 cm⁻¹ is damped by Grimme's formula. All the methods share these terms.", "rates": "Transition-state theory from the free reactants over each saddle, with Eckart's tunnelling. That is in series with their meeting, as hard spheres 5 Å across, and with the products' parting, by detailed balance with such a meeting (or for a single product, with its falling apart at kT/h). They're forward rates, in the limit of high pressure, with any complex in a steady state. An error of 10 kJ/mol changes one eightfold at 300 °C. The shared entropies' error can be tenfold too, and isn't in the spread."}, "known_errors": ["Against measurements on small molecules, ωB97M-V missed three of our five marks. Its reaction enthalpies are off by 7 kJ/mol on average (8%) in 27 cases with no transition metal, which passed, and by 20 (24%) in 14 with one, which missed. Its 16 rates of abstraction are off threefold on average, which passed. Its 12 other rates are off twentyfold, and their changes between like cases by 106%, which missed. The worst are its only two of transition metals: Ti(NMe2)4 with NH3 is ten million times too slow, for no known reason, and Fe(CO)4 with H2, which changes spin, 20,000 times too fast. Its 20 activation energies are off by 7 kJ/mol (42%), which missed. In that order CCSD(T), which lacks that Ti case, is off by 6%, 16%, elevenfold, eightfold and 21%. Four more cases have no calculated rate. Nearly all the rates are of silanes and germanes, and none is of Mo, W, Ru, Rh or Ir, nor of an exchange between centres, a silylation, an addition to an oxo or a transfer of O.", "In 47 random cases with a rate, most of them small, a separate search from other random starts gave one over ten times higher in 1 (2%), by 300,000 times, and over ten times lower in 2.", "DFT refines only the potential's lowest saddle for a stage, unless that fails. "], "molecules": {"MoO2Br2": {"spin": "singlet", "charges_e": ["Mo +0.83"], "dipole_D": 1.25, "symmetry_number": 2}, "H2S": {"spin": "singlet", "reacting_bonds": ["H–S 1.34 Å, order 0.99"], "dipole_D": 1.16, "symmetry_number": 2}, "MoO(OH)(SH)Br2": {"spin": "singlet", "reacting_bonds": ["Mo–S 2.37 Å, order 1.09", "H–O 0.97 Å, order 0.93"], "charges_e": ["Mo +0.78"], "dipole_D": 1.98, "symmetry_number": 1}}, "the_parted_bond_in_the_product": "H–S 2.64 Å, order 0.00", "reaction_enthalpy_at_298_K_kJ_mol": {"ωB97M-V": 26.8, "PW6B95-D3(BJ)": 17.6, "PBE0-D3(BJ)": 12.6, "r²SCAN-D4": 15.3, "CCSD(T)": 34.2, "range": "21.6 kJ/mol, 101% of their mean size", "signs": "agree"}, "of_which_zero_point_kJ_mol": 14.7, "reaction_entropy_at_298_K_J_mol_K": -149.5, "ωB97M-V_reaction_free_energy_at_1_bar_kJ_mol": {"100 °C": 82.8, "200 °C": 97.7, "300 °C": 112.4, "400 °C": 126.8}, "paths": [{"whole_spin": "singlet", "tries": 192, "path": "The lowest found. A lower one may exist.", "stages": [{"saddle_between": "the reactants' complex and the product, by descents in DFT", "imaginary_mode_cm-1": "1539i", "enthalpy_over_the_free_reactants_at_298_K_kJ_mol": {"ωB97M-V": 93.4, "PW6B95-D3(BJ)": 81.7, "PBE0-D3(BJ)": 70.0, "r²SCAN-D4": 67.1, "CCSD(T)": 93.3, "range": "26.3 kJ/mol, 32% of their mean size", "signs": "agree"}, "of_which_zero_point_kJ_mol": -0.4, "entropy_at_298_K_J_mol_K": -151.7, "parting": ["H–S 1.63 Å, order 0.51"], "forming": ["Mo–S 2.59 Å, order 0.78", "H–O 1.22 Å, order 0.42"], "charge_on_the_first_reactants_atoms_e": -0.08, "structure_Å": "Mo 0.00 0.00 0.00; Br -1.60 1.79 0.02; Br -1.64 -1.58 -0.87; O 1.43 0.82 -0.64; O 0.29 -0.40 1.57; S 1.61 -1.77 -1.00; H 1.01 -1.84 -2.20; H 1.97 -0.18 -1.08"}]}], "rates": {"°C": [100, 200, 300, 400], "log10_rate_constant_cm3_per_molecule_and_s": {"ωB97M-V": [-26.6, -24.0, -22.2, -20.9], "PW6B95-D3(BJ)": [-25.0, -22.8, -21.2, -20.0], "PBE0-D3(BJ)": [-23.4, -21.5, -20.1, -19.1], "r²SCAN-D4": [-23.0, -21.1, -19.8, -18.9], "CCSD(T)": [-26.6, -24.0, -22.2, -20.9], "range": [3.6, 2.9, 2.4, 2.0]}, "ωB97M-V_log10_chance_per_collision": [-17.2, -14.7, -12.9, -11.7], "ωB97M-V_limited_at_300_°C_by": "a saddle", "ωB97M-V_tunnelling_factor_at_the_highest_saddle": [6.5, 2.9, 2.0, 1.6]}, "doubts": ["A single product has to lose its energy in collisions, so at a reactor's low pressure the rate can be far lower, or the product may fall apart in another way."], "run_times": ["search over shapes, conformers and spins, with the learned potential OrbMol-v2, 3 runs (3 to 8 atoms): 6 to 31 s each on 4 vCPUs (AMD EPYC, Intel Xeon).", "ωB97X-D3(BJ) relaxations and vibrations, and single points in four functionals, in PySCF, 2 runs (5 to 8 atoms): 280 to 1,779 s each on 8 vCPUs (AMD EPYC, Intel Xeon).", "ωB97X-D3(BJ) relaxations and vibrations, and single points in four functionals, in PySCF (3 atoms): 7 s on 4 vCPUs (Intel Xeon).", "search for a reaction's path, with the learned potential OrbMol-v2, 2 runs (8 atoms): 151 to 336 s each on 16 vCPUs (AMD EPYC).", "ωB97X-D3(BJ) saddle search and vibrations, and single points in four functionals, in PySCF (8 atoms): 2,501 s on 8 vCPUs (AMD EPYC).", "CCSD(T) in a triple-zeta basis, and MP2 in that and a quadruple-zeta one, in PySCF, 2 runs (8 atoms): 1,695 to 1,844 s each on 16 vCPUs (AMD EPYC).", "CCSD(T) in a triple-zeta basis, and MP2 in that and a quadruple-zeta one, in PySCF (5 atoms): 796 s on 8 vCPUs (AMD EPYC).", "CCSD(T) in a triple-zeta basis, and MP2 in that and a quadruple-zeta one, in PySCF (3 atoms): 4 s on 4 vCPUs (AMD EPYC)."]}